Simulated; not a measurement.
{"formula": "Ba4TiRu3O12", "space_group": "R-3m", "property": "Bader charges", "method": {"name": "r²SCAN, with Bader's analysis of the density", "program": "our DFT code", "known_error": "In our tests on over 100 crystals, our DFT code's and VASP's mean charges of an element differed by 0.01 e in the median, and by about 0.3 e at most, in perchlorates, where our DFT code's match a calculation with all the electrons."}, "notes": ["Sites are numbered by element in the order of the structure's list, and are given only where an element's atoms differ by 0.05 e or more.", "A Bader charge is not an oxidation state: in a salt it's usually smaller, and in an alloy it also counts how the atoms share the space.", "Our own script averages the atoms' charges, and gives any maximum of the density on a bond between two like atoms of a non-metal or metalloid to those atoms.", "The remaining notes are on the crystal's structure and ground state.", "r²SCAN can choose the wrong magnetic order, or give one to a crystal that really has none."], "caution": "The crystal's structure or ground state is in some doubt; see the notes after the results.", "structure": {"cell": {"a": 5.729, "c": 28.514}, "sites": [["Ba", "6c", 0, 0, 0.1262], ["Ba", "6c", 0, 0, 0.289], ["Ti", "3a", 0, 0, 0], ["Ru", "3b", 0, 0, 0.5], ["Ru", "6c", 0, 0, 0.4109], ["O", "18h", 0.1556, 0.8444, 0.4547], ["O", "18h", 0.1645, 0.8355, 0.0391]], "relaxed_in": "r²SCAN", "starting_structure": "a guess, made by putting other elements into another crystal's structure, and relaxing or resizing it with learned potentials"}, "values": {"mean_charges_e": {"Ba": 1.62, "Ti": 2.3, "Ru": 1.72, "O": -1.16}, "charges_of_unlike_sites_e": {"Ru1": 1.54, "Ru2": 1.81, "O1": -1.1, "O2": -1.22}, "mean_basin_volumes_Å3": {"Ba": 21.6, "Ti": 7.0, "Ru": 10.4, "O": 12.1}}, "ground_state": {"method": "r²SCAN", "program": "our DFT code", "energy_above_hull_meV_per_atom": 3, "magnetic_order": "antiferromagnetic"}, "notes_on_the_results": {"notes": ["The remaining notes are on the crystal's structure and ground state.", "Without a U, the gap in r²SCAN of a compound with moments on an open d shell can be several times too narrow.", "The ground state leaves out spin–orbit coupling, which is strong on Ru, and can change or remove the moments, and with them the order and any gap."]}, "run_times": {"this_property": ["Our DFT code, r²SCAN single point with Bader charges (20 atoms, 196 k-points, spin-polarised): 40 s on 16 vCPUs (AMD EPYC)."]}}